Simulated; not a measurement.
{"material": "P4mm BaTiO₃(100) on P-4m2 HgCdTe₂(001) [zincblende (100)]", "family": "junctions of semiconductors and insulators", "design": {"substrate": "HgCdTe2", "film": "BaTiO3", "fit": 1}, "method": "One abrupt interface between two stoichiometric slabs in vacuum, at 0 K, with the film strained to the substrate. Indices are on the axes of each space group's standard setting. Each crystal was relaxed beforehand in r²SCAN+rVV10 in VASP. The learned potential PET-MAD ranked its faces and endings, and with D3 chose the arrangement, and but for magnetic metals and some other magnets set the film's thinning and inner displacements and each slab's far face, which DFT holds as they are. r²SCAN+rVV10 in our DFT code (PAW, 480 eV, dipole correction) relaxed up to 6 Å on each side of the interface, and the same atoms of each slab alone, for up to three pairs of endings. The values are those of the pair with the highest work of separation less the cost of its two cuts, which is the potential's less what the bare slabs gain in DFT. Band edges are those of the unstrained bulk crystals in HSE06, plus any spin–orbit shift from r²SCAN in VASP, lined up by the atoms' potentials in each slab's middle, and followed to the interface along any field there.", "check_against_measurements": {"summary": "The valence offsets were compared with published measurements on 103 pairs, whatever face was measured, and the conduction offsets on 40, many of them derived from measured gaps. They were 0.91 and 0.93 eV off (root mean square). Half of the valence offsets were within 0.38 eV, but 19 missed by over 1 eV, and the worst by 3.9 eV. Sorted afterwards, those with a face that is said to be made neutral by a partly filled plane, or with a warning of a field, did no better than predicting no change, and those with a gap of over 6 eV were about 1.2 eV off. The work and the dipole are unchecked. About a fifth of the library was added after this comparison: most of its magnets, ordered alloys and semimetals, every crystal of over 24 atoms, and those with Pr, Nd or a noble gas.", "properties": {"valence offset": {"bar": "missed, with a mean error in a change of 0.92 eV, against a bar of 0.35 and 1.76 for predicting no change", "least_change_taken_as_resolved": "0.95 eV"}, "conduction offset": {"bar": "missed, with a mean error in a change of 0.70 eV, against a bar of 0.35 and 1.42 for predicting no change", "least_change_taken_as_resolved": "0.95 eV"}}}, "warnings": ["Spin–orbit coupling may close or invert HgCdTe₂'s gap, which these edges don't allow for, so they may be out by a few tenths of an eV.", "Under this face, HgCdTe₂'s ordered cell has planes with unlike shares of Hg and Cd, where a random alloy's are alike. So its bare levels and the values belong to this ordering and ending, and needn't be the alloy's.", "HgCdTe₂ is a small ordered cell, which stands for a crystal whose mixed atoms are usually disordered. Its gap and band edges may differ from a random one's by a few tenths of an eV.", "Nothing tests how far the two crystals would react in time, or whether this interface could be grown. Other faces, endings or oxygen contents can give very different values."], "caution": "Some of these results are doubtful; see the notes after them.", "substrate": {"formula": "HgCdTe2", "space_group": "P-4m2", "lattice_lengths_A": [4.609, 4.609, 6.555], "face": "(001)", "cells_in_the_ending": 2, "outer_planes_before_relaxing": "Hg, Te₂ at 1.6 Å", "on_the_relaxed_bare_face": "each element's outermost atom lies at a depth of 0.0 Å for Hg, 0.1 Å for Te and 1.8 Å for Cd", "hse06_gap_eV": 0.43, "r2scan_rvv10_gap_without_spin_orbit_coupling_eV": 0.29, "spin_orbit_coupling_included": true, "bare_ionisation_energy_eV": 5.07, "bare_electron_affinity_eV": 4.63}, "film": {"formula": "BaTiO3", "space_group": "P4mm", "lattice_lengths_A": [3.976, 3.976, 4.038], "face": "(100)", "cells_in_the_ending": 1, "outer_planes_before_relaxing": "TiO₂, BaO at 2.0 Å", "on_the_relaxed_bare_face": "each element's outermost atom lies at a depth of 0.0 Å for O, 0.1 Å for Ti and 1.8 Å for Ba", "note": "The lattice lengths are the unstrained crystal's, and the bare levels the strained film's.", "hse06_gap_eV": 3.28, "r2scan_rvv10_gap_without_spin_orbit_coupling_eV": 2.21, "spin_orbit_coupling_included": true, "bare_ionisation_energy_eV": 7.29, "bare_electron_affinity_eV": 4.01}, "fit": "5 cells of BaTiO₃(100) on 4 of HgCdTe₂(001), with [012] along [010], in 85.0 Å² and 189 atoms; the film is strained by +3.7% and +2.1% in the plane and −1.6% along its normal", "values": {"valence_offset_eV": -2.4, "conduction_offset_eV": 0.46, "work_of_separation_J_per_m2": 0.4, "shortest_distance_across_A": 2.51, "interface_dipole_eV": -0.17, "alignment": "straddling (type I), with the lower conduction edge in HgCdTe₂ and the higher valence edge in HgCdTe₂"}, "standard_errors": {"work_of_separation_J_per_m2": 0.01, "valence_offset_eV": 0.96, "conduction_offset_eV": 0.96, "interface_dipole_eV": 0.67, "shortest_distance_across_A": 0.15}, "definitions": {"valence_offset_eV": "The film's valence edge less the substrate's.", "conduction_offset_eV": "The film's conduction edge less the substrate's.", "work_of_separation_J_per_m2": "The energy to part the interface into two relaxed slabs, with the film still strained.", "shortest_distance_across_A": "The shortest distance between an atom of the substrate and one of the film.", "interface_dipole_eV": "How far joining raises the film's levels against the substrate's, from where a common vacuum level puts them.", "standard_errors": "Rough allowances for tied endings, a field in a slab, charge in r²SCAN's bands or a semimetal's gap on the k-mesh. They aren't statistical, and leave out the method's own error."}, "search": ["the learned potential PET-MAD, with D3's dispersion, relaxed 32 placings of 2 pairs of endings, and has a work of separation of 0.41 J/m² for this one", "HgCdTe₂(001) is made neutral by a partly filled outer plane, and ends, before relaxing and in 2 cells of its face, in Hg, Te₂ at 1.6 Å", "BaTiO₃ ends, before relaxing and in one cell of its face, in TiO₂, BaO at 2.0 Å", "HgCdTe₂'s indices are on its ordered cell's axes, and its (001) is the (100) face of its parent zincblende"], "other_endings": ["in the same DFT with BaTiO₃ ending in BaO, TiO₂ at 2.0 Å, which ranks 0.01 J/m² behind: valence offset −0.47 eV, conduction offset +2.39 eV, dipole −1.50 eV and work of separation 0.39 J/m², with a bare ionisation energy of 4.03 eV for BaTiO₃ and O–Hg nearest across (its joined cell's furthest atom, of Hg, moved 1.68 Å; less sure, for charge in r²SCAN's own bands, a rearranged joined cell and a rearranged bare slab)", "another pair of endings ties with the first, in this ranking or in the potential's alone, so its values could have come first"], "bonding": "shortest distance across 2.51 Å (O–Hg, the film's atom first); contacts within 1.17 times their covalent radii and 0.7 Å of both atoms' shortest: Ti–Te 3.5 per nm² at 3.14–3.35 Å", "structure": {"cell_A": [[0.0, 9.218, 0.0], [-9.218, 0.0, 0.0], [0.0, 0.0, 57.6]], "symbols": "Hg Te Te Cd Cd Te Te Hg Hg Te Te Cd Cd Te Te Hg Hg Te Te Cd Cd Te Te Hg Hg Te Te Cd Cd Te Te Hg Hg Te Te Cd Cd Te Te Hg Hg Te Te Cd Cd Te Te Hg Hg Te Te Cd Cd Te Te Hg Hg Te Te Cd Cd Te Te Hg Ba O Ti O O Ba O Ti O O Ba O Ti O O Ba O Ti O O Ba O Ti O O Ba O Ti O O Ba O Ti O O Ba O Ti O O Ba O Ti O O Ba O Ti O O Ba O Ti O O Ba O Ti O O Ba O Ti O O Ba O Ti O O Ba O Ti O O Ba O Ti O O Ba O Ti O O Ba O Ti O O Ba O Ti O O Ba O Ti O O Ba O Ti O O Ba O Ti O O Ba O Ti O O Ba O Ti O O Ba O Ti O O", "substrate_atoms": 64, "positions_from_the_learned_potential_A": [[-9.22, 0.0, 6.95], [-9.22, 6.58, 7.06], [-0.0, 2.63, 7.07], [-6.91, 2.3, 8.76], [-6.92, 6.9, 8.76], [-6.9, 4.6, 10.39], [-2.32, 4.6, 10.39], [0.0, 0.0, 12.04], [0.0, 4.61, 12.04], [-0.0, 6.91, 13.69], [0.0, 2.3, 13.69], [-6.91, 2.3, 15.32], [-6.91, 6.91, 15.32], [-6.91, 4.61, 16.95], [-2.3, 4.61, 16.95], [0.0, 0.0, 18.6], [0.0, 4.61, 18.6], [-0.0, 6.91, 20.24], [0.0, 2.3, 20.24], [-6.91, 2.3, 21.87], [-6.91, 6.91, 21.87], [-6.91, 4.61, 23.5], [-2.3, 4.61, 23.5], [0.0, 0.0, 25.15], [0.0, 4.61, 25.15], [-9.2, 6.9, 26.79], [-9.19, 2.31, 26.81], [-6.94, 2.24, 28.52], [-6.87, 6.81, 28.36], [-6.58, 4.57, 30.11], [-2.63, 4.68, 30.04], [-0.01, 4.67, 30.53], [-4.61, 4.61, 6.95], [-4.61, 1.98, 7.06], [-4.61, 7.24, 7.07], [-2.3, 6.91, 8.76], [-2.31, 2.3, 8.76], [-2.29, 9.21, 10.39], [-6.93, 9.21, 10.39], [-4.61, 4.61, 12.04], [-4.61, 0.0, 12.04], [-4.61, 2.3, 13.69], [-4.61, 6.91, 13.69], [-2.3, 6.91, 15.32], [-2.3, 2.3, 15.32], [-2.3, 0.0, 16.95], [-6.91, 0.0, 16.95], [-4.61, 4.61, 18.6], [-4.61, 0.0, 18.6], [-4.61, 2.3, 20.24], [-4.61, 6.91, 20.24], [-2.3, 6.91, 21.87], [-2.3, 2.3, 21.87], [-2.3, 0.0, 23.5], [-6.91, 0.0, 23.5], [-4.61, 4.61, 25.15], [-4.61, 0.0, 25.15], [-4.67, 2.29, 26.8], [-4.57, 6.93, 26.77], [-2.28, 6.98, 28.44], [-2.32, 2.43, 28.36], [-2.04, 0.14, 30.05], [-7.31, 9.02, 30.12], [-4.67, 9.19, 30.39], [-7.92, 5.43, 50.58], [-8.79, 2.85, 50.65], [-8.86, 2.62, 48.79], [-7.93, 0.99, 48.77], [-6.91, 3.72, 48.77], [-7.91, 5.45, 46.77], [-8.79, 2.84, 46.78], [-8.87, 2.59, 44.84], [-7.93, 1.03, 44.84], [-6.89, 3.74, 44.85], [-7.91, 5.45, 42.89], [-8.8, 2.84, 42.89], [-8.87, 2.59, 40.93], [-7.93, 1.03, 40.93], [-6.89, 3.74, 40.93], [-7.91, 5.45, 38.97], [-8.8, 2.84, 38.98], [-8.87, 2.59, 37.07], [-7.91, 1.03, 37.03], [-6.9, 3.75, 37.03], [-7.95, 5.46, 35.06], [-8.87, 2.81, 35.11], [-8.82, 2.59, 33.3], [-7.94, 1.03, 33.19], [-7.05, 3.72, 33.23], [-6.07, 1.74, 50.58], [-6.95, 8.38, 50.65], [-7.02, 8.15, 48.79], [-6.08, 6.52, 48.77], [-5.06, 0.03, 48.77], [-6.07, 1.77, 46.77], [-6.95, 8.37, 46.78], [-7.02, 8.12, 44.84], [-6.08, 6.56, 44.84], [-5.05, 0.05, 44.85], [-6.06, 1.77, 42.89], [-6.96, 8.37, 42.89], [-7.02, 8.12, 40.93], [-6.08, 6.56, 40.93], [-5.05, 0.05, 40.93], [-6.06, 1.77, 38.97], [-6.96, 8.37, 38.98], [-7.0, 8.14, 37.04], [-6.07, 6.57, 37.03], [-5.03, 0.08, 36.99], [-5.95, 1.75, 34.89], [-6.94, 8.36, 35.02], [-7.16, 8.1, 33.14], [-6.14, 6.61, 33.04], [-4.72, 0.2, 32.97], [-4.23, 7.27, 50.58], [-5.1, 4.7, 50.65], [-5.17, 4.46, 48.79], [-4.24, 2.83, 48.77], [-3.22, 5.56, 48.77], [-4.22, 7.3, 46.77], [-5.11, 4.69, 46.78], [-5.18, 4.43, 44.84], [-4.24, 2.87, 44.84], [-3.2, 5.59, 44.85], [-4.22, 7.3, 42.89], [-5.11, 4.68, 42.89], [-5.18, 4.43, 40.93], [-4.24, 2.87, 40.93], [-3.2, 5.59, 40.93], [-4.22, 7.3, 38.97], [-5.11, 4.68, 38.98], [-5.2, 4.44, 37.02], [-4.25, 2.88, 36.99], [-3.21, 5.58, 37.02], [-4.27, 7.35, 34.94], [-5.2, 4.74, 35.06], [-5.4, 4.53, 33.17], [-4.36, 3.15, 33.03], [-3.14, 5.74, 33.19], [-2.39, 3.59, 50.58], [-3.26, 1.01, 50.65], [-3.33, 0.77, 48.79], [-2.4, 8.36, 48.77], [-1.38, 1.87, 48.77], [-2.38, 3.61, 46.77], [-3.26, 1.0, 46.78], [-3.34, 0.75, 44.84], [-2.4, 8.4, 44.84], [-1.36, 1.9, 44.85], [-2.38, 3.61, 42.89], [-3.27, 0.99, 42.89], [-3.34, 0.75, 40.93], [-2.4, 8.4, 40.93], [-1.36, 1.9, 40.93], [-2.38, 3.61, 38.97], [-3.27, 0.99, 38.98], [-3.31, 0.75, 37.03], [-2.4, 8.39, 37.03], [-1.35, 1.88, 37.06], [-2.45, 3.66, 34.91], [-3.17, 1.01, 35.06], [-3.0, 0.69, 33.19], [-2.19, 8.33, 33.25], [-1.35, 1.94, 33.09], [-0.54, 9.12, 50.58], [-1.42, 6.54, 50.65], [-1.49, 6.3, 48.79], [-0.55, 4.67, 48.77], [-8.75, 7.4, 48.77], [-0.54, 9.14, 46.77], [-1.42, 6.53, 46.78], [-1.49, 6.28, 44.84], [-0.55, 4.71, 44.84], [-8.73, 7.43, 44.85], [-0.53, 9.14, 42.89], [-1.42, 6.53, 42.89], [-1.49, 6.28, 40.93], [-0.55, 4.71, 40.93], [-8.73, 7.43, 40.93], [-0.53, 9.14, 38.97], [-1.42, 6.53, 38.98], [-1.52, 6.25, 37.06], [-0.57, 4.69, 37.06], [-8.69, 7.44, 37.04], [-0.47, 9.15, 35.11], [-1.36, 6.49, 35.14], [-1.49, 6.34, 33.28], [-0.53, 4.76, 33.11], [-8.78, 7.43, 33.12]], "relaxed_positions_A": [[-9.22, 0.0, 6.95], [-9.22, 6.58, 7.06], [-0.0, 2.63, 7.07], [-6.91, 2.3, 8.76], [-6.92, 6.9, 8.76], [-6.9, 4.6, 10.39], [-2.32, 4.6, 10.39], [0.0, 0.0, 12.04], [0.0, 4.61, 12.04], [0.0, 6.91, 13.69], [0.0, 2.3, 13.69], [-6.91, 2.3, 15.32], [-6.91, 6.91, 15.32], [-6.91, 4.61, 16.95], [-2.3, 4.61, 16.95], [0.0, 0.0, 18.6], [0.0, 4.61, 18.6], [0.0, 6.91, 20.24], [0.0, 2.3, 20.24], [-6.91, 2.3, 21.87], [-6.91, 6.91, 21.87], [-6.91, 4.61, 23.5], [-2.3, 4.61, 23.5], [0.0, 0.0, 25.15], [0.0, 4.61, 25.15], [-9.21, 6.9, 26.78], [-9.18, 2.32, 26.8], [-6.92, 2.25, 28.52], [-6.88, 6.84, 28.38], [-6.55, 4.59, 30.11], [-2.62, 4.67, 30.05], [0.02, 4.7, 30.54], [-4.61, 4.61, 6.95], [-4.61, 1.98, 7.06], [-4.61, 7.24, 7.07], [-2.3, 6.91, 8.76], [-2.31, 2.3, 8.76], [-2.29, 9.21, 10.39], [-6.93, 9.21, 10.39], [-4.61, 4.61, 12.04], [-4.61, 0.0, 12.04], [-4.61, 2.3, 13.69], [-4.61, 6.91, 13.69], [-2.3, 6.91, 15.32], [-2.3, 2.3, 15.32], [-2.3, 0.0, 16.95], [-6.91, 0.0, 16.95], [-4.61, 4.61, 18.6], [-4.61, 0.0, 18.6], [-4.61, 2.3, 20.24], [-4.61, 6.91, 20.24], [-2.3, 6.91, 21.87], [-2.3, 2.3, 21.87], [-2.3, 0.0, 23.5], [-6.91, 0.0, 23.5], [-4.61, 4.61, 25.15], [-4.61, 0.0, 25.15], [-4.66, 2.29, 26.79], [-4.58, 6.93, 26.76], [-2.29, 6.96, 28.43], [-2.31, 2.41, 28.36], [-2.03, 0.12, 30.05], [-7.31, 9.05, 30.14], [-4.67, 9.2, 30.46], [-7.92, 5.43, 50.57], [-8.79, 2.86, 50.64], [-8.86, 2.62, 48.78], [-7.93, 0.99, 48.77], [-6.91, 3.72, 48.77], [-7.91, 5.45, 46.77], [-8.79, 2.84, 46.78], [-8.87, 2.59, 44.84], [-7.93, 1.03, 44.84], [-6.89, 3.74, 44.84], [-7.91, 5.46, 42.88], [-8.8, 2.84, 42.88], [-8.87, 2.59, 40.93], [-7.93, 1.03, 40.93], [-6.89, 3.74, 40.93], [-7.91, 5.46, 38.97], [-8.8, 2.84, 38.97], [-8.88, 2.59, 37.06], [-7.91, 1.03, 37.02], [-6.9, 3.74, 37.02], [-7.96, 5.48, 35.05], [-8.87, 2.83, 35.11], [-8.83, 2.61, 33.29], [-7.94, 1.05, 33.2], [-7.04, 3.73, 33.24], [-6.07, 1.74, 50.57], [-6.95, 8.39, 50.64], [-7.02, 8.15, 48.78], [-6.09, 6.52, 48.77], [-5.06, 0.03, 48.77], [-6.07, 1.77, 46.77], [-6.95, 8.37, 46.78], [-7.02, 8.12, 44.84], [-6.08, 6.56, 44.84], [-5.05, 0.06, 44.84], [-6.06, 1.77, 42.88], [-6.96, 8.37, 42.88], [-7.02, 8.12, 40.93], [-6.08, 6.56, 40.93], [-5.05, 0.06, 40.93], [-6.06, 1.77, 38.97], [-6.96, 8.37, 38.97], [-7.0, 8.14, 37.03], [-6.07, 6.57, 37.03], [-5.03, 0.07, 37.0], [-5.96, 1.75, 34.89], [-6.94, 8.37, 35.01], [-7.16, 8.11, 33.13], [-6.13, 6.62, 33.04], [-4.74, 0.2, 32.97], [-4.23, 7.27, 50.57], [-5.11, 4.7, 50.64], [-5.18, 4.46, 48.78], [-4.24, 2.83, 48.77], [-3.22, 5.56, 48.77], [-4.23, 7.3, 46.77], [-5.11, 4.69, 46.78], [-5.18, 4.44, 44.84], [-4.24, 2.87, 44.84], [-3.2, 5.59, 44.84], [-4.22, 7.3, 42.88], [-5.11, 4.68, 42.88], [-5.18, 4.44, 40.93], [-4.24, 2.87, 40.93], [-3.2, 5.59, 40.93], [-4.22, 7.3, 38.97], [-5.11, 4.68, 38.97], [-5.2, 4.44, 37.01], [-4.25, 2.87, 36.99], [-3.22, 5.58, 37.01], [-4.28, 7.35, 34.94], [-5.19, 4.75, 35.06], [-5.38, 4.52, 33.17], [-4.35, 3.12, 33.05], [-3.16, 5.72, 33.2], [-2.39, 3.59, 50.57], [-3.26, 1.01, 50.64], [-3.33, 0.77, 48.78], [-2.4, 8.36, 48.77], [-1.38, 1.87, 48.77], [-2.38, 3.61, 46.77], [-3.26, 1.0, 46.78], [-3.34, 0.75, 44.84], [-2.4, 8.4, 44.84], [-1.36, 1.9, 44.84], [-2.38, 3.61, 42.88], [-3.27, 1.0, 42.88], [-3.34, 0.75, 40.93], [-2.4, 8.4, 40.93], [-1.36, 1.9, 40.93], [-2.38, 3.61, 38.97], [-3.27, 1.0, 38.97], [-3.32, 0.75, 37.03], [-2.4, 8.39, 37.03], [-1.36, 1.88, 37.06], [-2.45, 3.66, 34.91], [-3.18, 1.0, 35.05], [-3.01, 0.7, 33.19], [-2.21, 8.32, 33.25], [-1.36, 1.93, 33.1], [-0.54, 9.12, 50.57], [-1.42, 6.54, 50.64], [-1.49, 6.3, 48.78], [-0.56, 4.67, 48.77], [-8.75, 7.41, 48.77], [-0.54, 9.14, 46.77], [-1.42, 6.53, 46.78], [-1.49, 6.28, 44.84], [-0.55, 4.71, 44.84], [-8.73, 7.43, 44.84], [-0.53, 9.14, 42.88], [-1.43, 6.53, 42.88], [-1.49, 6.28, 40.93], [-0.55, 4.71, 40.93], [-8.73, 7.43, 40.93], [-0.53, 9.14, 38.97], [-1.43, 6.53, 38.97], [-1.52, 6.26, 37.05], [-0.57, 4.69, 37.05], [-8.7, 7.44, 37.03], [-0.47, 9.15, 35.1], [-1.36, 6.49, 35.12], [-1.5, 6.33, 33.28], [-0.53, 4.75, 33.1], [-8.78, 7.43, 33.11]], "largest_force_eV_per_A": 0.041}, "notes_on_the_results": {"warnings": ["HgCdTe₂'s bare levels, and so the dipole, are those of its partly filled plane, and may be far from a real surface's. So may the line-up, where the crystals hardly bond.", "In the slab of BaTiO₃, the elements' potentials have shifted from the bulk's by amounts that differ by 0.60 eV, and their mean places its edges.", "The joined cell has rearranged, moving an atom of Hg in HgCdTe₂ by 1.2 Å, and another search could end elsewhere.", "Alone, the slab of HgCdTe₂ has rearranged, moving an atom of Hg by 1.5 Å, much as in the joined cell. Its bare levels are that slab's, and the work is measured against it."]}, "run_times": ["structure search with the learned potential PET-MAD and D3 (189 atoms): 524 s on 16 vCPUs (AMD EPYC).", "r²SCAN+rVV10 potentials and edges of a bulk crystal in our DFT code, 2 runs (4 to 5 atoms): 4 to 7 s each on 16 vCPUs (AMD EPYC, Intel Xeon).", "HSE06 band edges of a bulk crystal in our DFT code, 2 runs (4 to 5 atoms): 8 to 14 s each on 16 vCPUs (AMD EPYC, Intel Xeon).", "r²SCAN+rVV10 relaxation of a slab in our DFT code, 5 runs (64 to 189 atoms): 65 to 1,758 s each on 16 vCPUs (AMD EPYC, Intel Xeon).", "r²SCAN+rVV10 single point of a slab in our DFT code, 5 runs (64 to 189 atoms): 32 to 516 s each on 16 vCPUs (AMD EPYC, Intel Xeon)."]}